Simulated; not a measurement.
{"formula": "ScMgPd", "space_group": "Cmcm", "property": "Bader charges", "method": {"name": "r²SCAN, with Bader's analysis of the density", "program": "our DFT code", "known_error": "In our tests on over 100 crystals, our DFT code's and VASP's mean charges of an element differed by 0.01 e in the median, and by about 0.3 e at most, in perchlorates, where our DFT code's match a calculation with all the electrons."}, "notes": ["A Bader charge is not an oxidation state: in a salt it's usually smaller, and in an alloy it also counts how the atoms share the space.", "Our own script averages the atoms' charges, and gives any maximum of the density on a bond between two like atoms of a non-metal or metalloid to those atoms.", "Electrons between the atoms, as in an electride, count as an atom's unless the density has a maximum there."], "structure": {"cell": {"a": 4.393, "b": 9.184, "c": 5.641}, "sites": [["Sc", "4c", 0, 0.2999, 0.25], ["Mg", "4a", 0, 0, 0], ["Pd", "4c", 0, 0.6085, 0.25]], "relaxed_in": "r²SCAN", "starting_structure": "a guess, made by putting other elements into another crystal's structure, and relaxing or resizing it with learned potentials"}, "values": {"mean_charges_e": {"Sc": 1.52, "Mg": 1.37, "Pd": -2.89}, "mean_basin_volumes_Å3": {"Sc": 12.5, "Mg": 7.5, "Pd": 36.9}}, "ground_state": {"method": "r²SCAN", "program": "our DFT code", "energy_above_hull_meV_per_atom": 2, "magnetic_order": "none"}, "run_times": {"this_property": ["Our DFT code, r²SCAN single point with Bader charges (6 atoms, 756 k-points): 15 s on 4 vCPUs (AMD EPYC)."]}}